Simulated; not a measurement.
{"material": "P4₁2₁2 TeO₂(110) on Ibam Ba₂ZnAs₂(110)", "family": "junctions of semiconductors and insulators", "design": {"substrate": "Ba2ZnAs2", "film": "TeO2", "fit": 1}, "method": "One abrupt interface between two stoichiometric slabs in vacuum, at 0 K, with the film strained to the substrate. Indices are on the axes of each space group's standard setting. Each crystal was relaxed beforehand in r²SCAN+rVV10 in VASP. The learned potential PET-MAD ranked its faces and endings, and with D3 chose the arrangement, and but for magnetic metals and some other magnets set the film's thinning and inner displacements and each slab's far face, which DFT holds as they are. r²SCAN+rVV10 in our DFT code (PAW, 480 eV, dipole correction) relaxed up to 6 Å on each side of the interface, and the same atoms of each slab alone, for up to three pairs of endings. The values are those of the pair with the highest work of separation less the cost of its two cuts, which is the potential's less what the bare slabs gain in DFT. Band edges are those of the unstrained bulk crystals in HSE06, plus any spin–orbit shift from r²SCAN in VASP, lined up by the atoms' potentials in each slab's middle, and followed to the interface along any field there.", "check_against_measurements": {"summary": "The valence offsets were compared with published measurements on 103 pairs, whatever face was measured, and the conduction offsets on 40, many of them derived from measured gaps. They were 0.91 and 0.93 eV off (root mean square). Half of the valence offsets were within 0.38 eV, but 19 missed by over 1 eV, and the worst by 3.9 eV. Sorted afterwards, those with a face that is said to be made neutral by a partly filled plane, or with a warning of a field, did no better than predicting no change, and those with a gap of over 6 eV were about 1.2 eV off. The work and the dipole are unchecked. About a fifth of the library was added after this comparison: most of its magnets, ordered alloys and semimetals, every crystal of over 24 atoms, and those with Pr, Nd or a noble gas.", "properties": {"valence offset": {"bar": "missed, with a mean error in a change of 0.92 eV, against a bar of 0.35 and 1.76 for predicting no change", "least_change_taken_as_resolved": "0.95 eV"}, "conduction offset": {"bar": "missed, with a mean error in a change of 0.70 eV, against a bar of 0.35 and 1.42 for predicting no change", "least_change_taken_as_resolved": "0.95 eV"}}}, "known_limit": "Our DFT code often warns that a k-mesh, which is shifted off Γ, lacks the crystal's symmetry. For 107 bulk crystals with that warning, the HSE06 gaps were within 0.1 eV of VASP's. Its effect on the slabs is untested.", "warnings": ["Nothing tests how far the two crystals would react in time, or whether this interface could be grown. Other faces, endings or oxygen contents can give very different values."], "caution": "Some of these results are doubtful; see the notes after them.", "substrate": {"formula": "Ba2ZnAs2", "space_group": "Ibam", "lattice_lengths_A": [6.881, 13.437, 6.543], "face": "(110)", "cells_in_the_ending": 1, "outer_planes_before_relaxing": "Ba, As at 0.8 Å, Ba at 1.7 Å, As at 2.1 Å", "on_the_relaxed_bare_face": "each element's outermost atom lies at a depth of 0.0 Å for Ba, 0.7 Å for As and 2.6 Å for Zn", "hse06_gap_eV": 1.12, "r2scan_rvv10_gap_without_spin_orbit_coupling_eV": 0.87, "spin_orbit_coupling_included": true, "bare_ionisation_energy_eV": 2.54, "bare_electron_affinity_eV": 1.43}, "film": {"formula": "TeO2", "space_group": "P4_12_12", "lattice_lengths_A": [4.776, 4.776, 7.6], "face": "(110)", "cells_in_the_ending": 1, "outer_planes_before_relaxing": "Te₂, O₂ at 0.4 Å, O₂ at 1.3 Å, O₂ at 2.0 Å (the cut goes through a plane of Te₄, and leaves it partly filled, with Te₂)", "on_the_relaxed_bare_face": "each element's outermost atom lies at a depth of 0.0 Å for O and 0.5 Å for Te", "note": "The lattice lengths are the unstrained crystal's, and the bare levels the strained film's.", "hse06_gap_eV": 4.13, "r2scan_rvv10_gap_without_spin_orbit_coupling_eV": 3.46, "spin_orbit_coupling_included": true, "bare_ionisation_energy_eV": 6.22, "bare_electron_affinity_eV": 2.09}, "fit": "2 cells of TeO₂(110) on 2 of Ba₂ZnAs₂(110), with [1-10] along [001], in 98.8 Å² and 224 atoms; the film is strained by −0.7% and −3.1% in the plane and +0.0% along its normal", "values": {"valence_offset_eV": -2.21, "conduction_offset_eV": 0.8, "work_of_separation_J_per_m2": 1.4, "shortest_distance_across_A": 2.47, "interface_dipole_eV": 1.46, "alignment": "straddling (type I), with the lower conduction edge in Ba₂ZnAs₂ and the higher valence edge in Ba₂ZnAs₂"}, "standard_errors": {"work_of_separation_J_per_m2": 0.02, "valence_offset_eV": 0.03, "conduction_offset_eV": 0.03, "interface_dipole_eV": 0.24}, "definitions": {"valence_offset_eV": "The film's valence edge less the substrate's.", "conduction_offset_eV": "The film's conduction edge less the substrate's.", "work_of_separation_J_per_m2": "The energy to part the interface into two relaxed slabs, with the film still strained.", "shortest_distance_across_A": "The shortest distance between an atom of the substrate and one of the film.", "interface_dipole_eV": "How far joining raises the film's levels against the substrate's, from where a common vacuum level puts them.", "standard_errors": "Rough allowances for tied endings, a field in a slab, charge in r²SCAN's bands or a semimetal's gap on the k-mesh. They aren't statistical, and leave out the method's own error."}, "search": ["the learned potential PET-MAD, with D3's dispersion, relaxed 32 placings of 2 pairs of endings, and has a work of separation of 1.42 J/m² for this one", "Ba₂ZnAs₂ ends, before relaxing and in one cell of its face, in Ba, As at 0.8 Å, Ba at 1.7 Å, As at 2.1 Å", "TeO₂ ends, before relaxing and in one cell of its face, in Te₂, O₂ at 0.4 Å, O₂ at 1.3 Å, O₂ at 2.0 Å (the cut goes through a plane of Te₄, and leaves it partly filled, with Te₂)", "TeO₂ is chiral, and the search may have laid it in either hand"], "other_endings": ["in the same DFT with TeO₂ ending in O, Te₂ at 0.5 Å, O at 0.8 Å, O₂ at 1.7 Å (the cut goes through a plane of TeO₂, and leaves it partly filled, with O), which ranks 0.03 J/m² behind: valence offset −2.15 eV, conduction offset +0.86 eV, dipole +1.94 eV and work of separation 1.45 J/m², with a bare ionisation energy of 6.63 eV for TeO₂ and O–Ba nearest across (its joined cell's furthest atom, of O, moved 2.69 Å; less sure, for a rearranged joined cell and the start of a reaction or of mixing)", "another pair of endings ties with the first, in this ranking or in the potential's alone, so its values could have come first"], "bonding": "shortest distance across 2.47 Å (O–Ba, the film's atom first); contacts within 1.17 times their covalent radii and 0.7 Å of both atoms' shortest: O–Ba 12.1 per nm² at 2.47–3.05 Å, Te–As 3.0 per nm² at 2.72–2.73 Å", "structure": {"cell_A": [[6.543, 0.0, 0.0], [0.0, 15.096, 0.0], [0.0, 0.0, 60.48]], "symbols": "Ba As Ba As Zn Zn As Ba As Ba Ba As Ba As Zn Zn As Ba As Ba Ba As Ba As Zn Zn As Ba As Ba Ba As Ba As Zn Zn As Ba As Ba Ba As Ba As Zn Zn As Ba As Ba Ba As Ba As Zn Zn As Ba As Ba Ba As Ba As Zn Zn As Ba As Ba Ba As Ba As Zn Zn As Ba As Ba Te Te O O O O O O O O Te Te Te Te O O O O O O O O Te Te Te Te O O O O O O O O Te Te Te Te O O O O O O O O Te Te Te Te O O O O O O O O Te Te Te Te O O O O O O O O Te Te Te Te O O O O O O O O Te Te Te Te O O O O O O O O Te Te Te Te O O O O O O O O Te Te Te Te O O O O O O O O Te Te Te Te O O O O O O O O Te Te Te Te O O O O O O O O Te Te", "substrate_atoms": 80, "positions_from_the_learned_potential_A": [[6.54, 1.23, 7.71], [3.27, 1.23, 8.38], [3.27, 4.4, 9.25], [6.54, 3.68, 9.68], [1.69, 1.82, 10.3], [4.85, 1.82, 10.3], [3.27, 7.46, 10.76], [6.54, 6.68, 11.13], [3.27, 2.52, 12.15], [6.54, 2.57, 12.95], [3.27, 5.56, 13.63], [6.54, 5.62, 14.46], [3.27, 1.34, 15.34], [0.0, 0.64, 15.78], [4.91, 6.27, 16.35], [1.64, 6.27, 16.35], [3.27, 4.35, 16.93], [0.0, 3.65, 17.37], [0.0, 6.93, 18.24], [3.27, 6.98, 19.07], [3.27, 2.43, 19.76], [6.54, 2.48, 20.59], [6.54, 5.76, 21.46], [3.27, 5.05, 21.9], [4.91, 3.14, 22.48], [1.64, 3.14, 22.48], [3.27, 1.22, 23.05], [0.0, 0.52, 23.49], [0.0, 3.79, 24.37], [3.27, 3.84, 25.2], [0.0, 6.84, 25.88], [3.34, 6.92, 26.7], [6.43, 2.39, 27.72], [3.15, 1.8, 28.1], [4.35, 0.0, 29.3], [1.54, 14.99, 28.68], [0.12, 5.65, 28.93], [3.54, 4.76, 29.41], [6.46, 0.43, 30.59], [2.63, 2.04, 31.79], [3.27, 8.77, 7.71], [6.54, 8.78, 8.38], [6.54, 11.95, 9.25], [3.27, 11.23, 9.68], [4.96, 9.37, 10.3], [1.58, 9.37, 10.3], [6.54, 15.0, 10.76], [3.27, 14.23, 11.13], [6.54, 10.07, 12.15], [3.27, 10.12, 12.95], [0.0, 13.11, 13.63], [3.27, 13.17, 14.46], [6.54, 8.89, 15.34], [3.27, 8.19, 15.78], [1.64, 13.82, 16.35], [4.91, 13.82, 16.35], [6.54, 11.9, 16.93], [3.27, 11.2, 17.37], [3.27, 14.48, 18.24], [6.54, 14.53, 19.07], [0.0, 9.98, 19.76], [3.27, 10.03, 20.59], [3.27, 13.3, 21.46], [0.0, 12.6, 21.9], [1.64, 10.68, 22.48], [4.91, 10.68, 22.48], [6.54, 8.77, 23.05], [3.27, 8.06, 23.49], [3.27, 11.34, 24.37], [6.54, 11.39, 25.2], [3.27, 14.39, 25.88], [0.02, 14.45, 26.59], [3.21, 10.14, 27.57], [6.48, 9.42, 28.06], [1.65, 7.6, 28.54], [4.98, 7.54, 28.73], [2.99, 13.06, 29.22], [6.21, 12.43, 29.13], [3.2, 7.97, 30.54], [0.64, 9.6, 32.26], [1.39, 9.57, 52.19], [4.88, 7.99, 52.22], [0.47, 0.39, 51.95], [2.95, 8.72, 52.77], [5.02, 9.51, 51.13], [4.37, 14.22, 51.02], [1.06, 12.84, 50.31], [1.89, 9.93, 50.39], [6.08, 10.98, 49.2], [3.57, 11.92, 49.65], [1.56, 11.52, 49.14], [4.87, 9.56, 48.99], [4.75, 13.27, 49.08], [1.55, 7.49, 48.89], [3.49, 14.57, 48.44], [6.03, 8.07, 48.83], [1.86, 8.92, 47.65], [1.02, 13.65, 47.68], [4.43, 12.62, 47.07], [5.18, 9.79, 46.92], [2.78, 10.84, 46.02], [0.28, 11.72, 46.04], [4.8, 11.28, 45.78], [1.61, 9.39, 45.63], [1.45, 13.16, 45.64], [4.8, 7.51, 45.48], [0.28, 14.61, 45.24], [2.78, 7.95, 45.22], [5.18, 8.95, 44.3], [4.43, 13.6, 44.31], [1.15, 12.72, 43.59], [1.89, 9.82, 43.58], [6.05, 10.84, 42.64], [3.55, 11.72, 42.66], [1.53, 11.28, 42.4], [4.88, 9.39, 42.25], [4.72, 13.16, 42.26], [1.53, 7.51, 42.11], [3.55, 14.61, 41.87], [6.05, 7.95, 41.85], [1.91, 8.95, 40.92], [1.16, 13.6, 40.93], [4.42, 12.72, 40.22], [5.17, 9.82, 40.2], [2.78, 10.84, 39.26], [0.28, 11.72, 39.28], [4.8, 11.28, 39.03], [1.61, 9.39, 38.88], [1.45, 13.16, 38.88], [4.8, 7.51, 38.73], [0.28, 14.61, 38.49], [2.78, 7.95, 38.47], [5.21, 8.8, 37.41], [4.43, 13.65, 37.51], [1.1, 12.74, 36.83], [1.95, 9.92, 36.86], [5.95, 10.85, 36.04], [3.43, 11.83, 35.68], [1.41, 11.28, 35.65], [4.77, 9.46, 35.45], [4.6, 13.29, 35.39], [1.49, 7.51, 35.2], [3.33, 14.69, 35.2], [6.06, 8.31, 34.68], [2.09, 8.92, 34.13], [0.89, 13.7, 33.99], [4.36, 13.24, 33.27], [4.99, 10.43, 33.46], [2.35, 11.48, 32.68], [0.1, 12.25, 31.63], [4.17, 11.66, 32.26], [1.31, 13.63, 32.02], [1.39, 2.02, 52.19], [4.88, 0.44, 52.22], [0.47, 7.94, 51.95], [2.95, 1.17, 52.77], [5.02, 1.97, 51.13], [4.37, 6.67, 51.02], [1.06, 5.29, 50.31], [1.89, 2.38, 50.39], [6.08, 3.43, 49.2], [3.57, 4.37, 49.65], [1.56, 3.97, 49.14], [4.87, 2.01, 48.99], [4.75, 5.73, 49.08], [1.55, 15.04, 48.89], [3.49, 7.02, 48.44], [6.03, 0.52, 48.83], [1.86, 1.37, 47.65], [1.02, 6.1, 47.68], [4.43, 5.07, 47.07], [5.18, 2.24, 46.92], [2.78, 3.29, 46.02], [0.28, 4.17, 46.04], [4.8, 3.73, 45.78], [1.61, 1.84, 45.63], [1.45, 5.61, 45.64], [4.8, 15.06, 45.48], [0.28, 7.06, 45.24], [2.78, 0.4, 45.22], [5.18, 1.4, 44.3], [4.43, 6.05, 44.31], [1.15, 5.17, 43.59], [1.89, 2.28, 43.58], [6.05, 3.29, 42.64], [3.55, 4.17, 42.66], [1.53, 3.73, 42.4], [4.88, 1.84, 42.25], [4.72, 5.61, 42.26], [1.53, 15.06, 42.11], [3.55, 7.06, 41.87], [6.05, 0.4, 41.85], [1.91, 1.4, 40.92], [1.16, 6.05, 40.93], [4.42, 5.17, 40.22], [5.17, 2.28, 40.2], [2.78, 3.29, 39.26], [0.28, 4.17, 39.28], [4.8, 3.73, 39.03], [1.61, 1.84, 38.88], [1.45, 5.61, 38.88], [4.8, 15.06, 38.73], [0.28, 7.06, 38.49], [2.78, 0.4, 38.47], [5.25, 1.39, 37.53], [4.41, 6.02, 37.61], [1.03, 5.09, 36.85], [1.86, 2.31, 36.79], [6.02, 3.19, 35.53], [3.54, 4.24, 35.95], [1.55, 3.78, 35.61], [4.67, 1.81, 35.56], [4.76, 5.66, 35.53], [1.31, 0.05, 35.28], [3.55, 7.04, 35.18], [5.8, 0.39, 35.02], [1.67, 1.37, 34.01], [1.15, 6.15, 33.96], [4.61, 5.06, 33.51], [4.57, 2.24, 33.48], [4.85, 3.56, 31.16], [1.92, 4.51, 31.47], [5.68, 3.65, 32.82], [1.2, 6.25, 31.29]], "relaxed_positions_A": [[6.54, 1.23, 7.71], [3.27, 1.23, 8.38], [3.27, 4.4, 9.25], [6.54, 3.68, 9.68], [1.69, 1.82, 10.3], [4.85, 1.82, 10.3], [3.27, 7.46, 10.76], [6.54, 6.68, 11.13], [3.27, 2.52, 12.15], [6.54, 2.57, 12.95], [3.27, 5.56, 13.63], [6.54, 5.62, 14.46], [3.27, 1.34, 15.34], [0.0, 0.64, 15.78], [4.91, 6.27, 16.35], [1.64, 6.27, 16.35], [3.27, 4.35, 16.93], [0.0, 3.65, 17.37], [0.0, 6.93, 18.24], [3.27, 6.98, 19.07], [3.27, 2.43, 19.76], [6.54, 2.48, 20.59], [6.54, 5.76, 21.46], [3.27, 5.05, 21.9], [4.91, 3.14, 22.48], [1.64, 3.14, 22.48], [3.27, 1.22, 23.05], [0.0, 0.52, 23.49], [0.0, 3.79, 24.37], [3.27, 3.84, 25.2], [0.0, 6.84, 25.88], [3.35, 6.93, 26.7], [6.43, 2.42, 27.7], [3.14, 1.84, 28.1], [4.37, 0.03, 29.24], [1.52, 15.01, 28.69], [0.14, 5.65, 29.01], [3.53, 4.8, 29.44], [6.44, 0.47, 30.62], [2.62, 2.05, 31.79], [3.27, 8.77, 7.71], [6.54, 8.78, 8.38], [6.54, 11.95, 9.25], [3.27, 11.23, 9.68], [4.96, 9.37, 10.3], [1.58, 9.37, 10.3], [6.54, 15.0, 10.76], [3.27, 14.23, 11.13], [6.54, 10.07, 12.15], [3.27, 10.12, 12.95], [0.0, 13.11, 13.63], [3.27, 13.17, 14.46], [6.54, 8.89, 15.34], [3.27, 8.19, 15.78], [1.64, 13.82, 16.35], [4.91, 13.82, 16.35], [6.54, 11.9, 16.93], [3.27, 11.2, 17.37], [3.27, 14.48, 18.24], [6.54, 14.53, 19.07], [0.0, 9.98, 19.76], [3.27, 10.03, 20.59], [3.27, 13.3, 21.46], [0.0, 12.6, 21.9], [1.64, 10.68, 22.48], [4.91, 10.68, 22.48], [6.54, 8.77, 23.05], [3.27, 8.06, 23.49], [3.27, 11.34, 24.37], [6.54, 11.39, 25.2], [3.27, 14.39, 25.88], [-0.0, 14.45, 26.61], [3.22, 10.13, 27.57], [6.5, 9.44, 28.05], [1.66, 7.59, 28.56], [5.02, 7.56, 28.75], [2.99, 13.07, 29.28], [6.2, 12.42, 29.15], [3.18, 7.98, 30.57], [0.65, 9.66, 32.22], [1.38, 9.56, 52.16], [4.87, 7.98, 52.19], [0.46, 0.38, 51.91], [2.94, 8.71, 52.74], [5.01, 9.51, 51.1], [4.36, 14.22, 50.99], [1.05, 12.84, 50.28], [1.88, 9.92, 50.36], [6.08, 10.98, 49.17], [3.56, 11.91, 49.62], [1.55, 11.52, 49.11], [4.86, 9.55, 48.96], [4.74, 13.27, 49.05], [1.54, 7.49, 48.86], [3.48, 14.56, 48.41], [6.02, 8.07, 48.79], [1.85, 8.91, 47.62], [1.01, 13.65, 47.64], [4.42, 12.62, 47.03], [5.17, 9.79, 46.88], [2.77, 10.83, 45.98], [0.27, 11.71, 46.0], [4.79, 11.27, 45.75], [1.6, 9.39, 45.6], [1.44, 13.16, 45.6], [4.79, 7.5, 45.45], [0.27, 14.6, 45.21], [2.77, 7.94, 45.19], [5.17, 8.94, 44.26], [4.42, 13.6, 44.28], [1.14, 12.71, 43.56], [1.89, 9.82, 43.54], [6.04, 10.83, 42.61], [3.54, 11.71, 42.63], [1.52, 11.27, 42.37], [4.87, 9.39, 42.22], [4.71, 13.16, 42.23], [1.52, 7.5, 42.07], [3.54, 14.6, 41.84], [6.04, 7.94, 41.81], [1.9, 8.94, 40.89], [1.15, 13.6, 40.9], [4.41, 12.71, 40.18], [5.16, 9.82, 40.17], [2.77, 10.83, 39.23], [0.27, 11.71, 39.25], [4.79, 11.27, 39.0], [1.6, 9.39, 38.84], [1.44, 13.16, 38.85], [4.79, 7.5, 38.7], [0.27, 14.6, 38.46], [2.77, 7.94, 38.44], [5.19, 8.82, 37.4], [4.42, 13.65, 37.48], [1.1, 12.72, 36.81], [1.92, 9.9, 36.82], [5.96, 10.84, 36.0], [3.42, 11.82, 35.65], [1.41, 11.28, 35.63], [4.79, 9.46, 35.42], [4.6, 13.28, 35.36], [1.52, 7.51, 35.16], [3.33, 14.68, 35.17], [6.07, 8.28, 34.69], [2.08, 8.91, 34.08], [0.89, 13.7, 34.0], [4.39, 13.21, 33.27], [4.98, 10.39, 33.45], [2.39, 11.47, 32.64], [0.12, 12.29, 31.65], [4.19, 11.64, 32.25], [1.31, 13.69, 32.01], [1.38, 2.01, 52.16], [4.87, 0.44, 52.19], [0.46, 7.93, 51.91], [2.94, 1.17, 52.74], [5.01, 1.96, 51.1], [4.36, 6.67, 50.99], [1.05, 5.29, 50.28], [1.88, 2.38, 50.36], [6.08, 3.43, 49.17], [3.56, 4.36, 49.62], [1.55, 3.97, 49.11], [4.86, 2.01, 48.96], [4.74, 5.72, 49.05], [1.54, 15.04, 48.86], [3.48, 7.02, 48.41], [6.02, 0.52, 48.79], [1.85, 1.37, 47.62], [1.01, 6.1, 47.64], [4.42, 5.07, 47.03], [5.17, 2.24, 46.88], [2.77, 3.28, 45.98], [0.27, 4.17, 46.0], [4.79, 3.73, 45.75], [1.6, 1.84, 45.6], [1.44, 5.61, 45.6], [4.79, 15.05, 45.45], [0.27, 7.06, 45.21], [2.77, 0.4, 45.19], [5.17, 1.39, 44.26], [4.42, 6.05, 44.28], [1.14, 5.16, 43.56], [1.89, 2.27, 43.54], [6.04, 3.28, 42.61], [3.54, 4.17, 42.63], [1.52, 3.73, 42.37], [4.87, 1.84, 42.22], [4.71, 5.61, 42.23], [1.52, 15.05, 42.07], [3.54, 7.06, 41.84], [6.04, 0.4, 41.81], [1.9, 1.39, 40.89], [1.15, 6.05, 40.9], [4.41, 5.16, 40.18], [5.16, 2.27, 40.17], [2.77, 3.28, 39.23], [0.27, 4.17, 39.25], [4.79, 3.73, 39.0], [1.6, 1.84, 38.84], [1.44, 5.61, 38.85], [4.79, 15.05, 38.7], [0.27, 7.06, 38.46], [2.77, 0.4, 38.44], [5.24, 1.39, 37.52], [4.4, 6.03, 37.57], [1.05, 5.09, 36.81], [1.86, 2.32, 36.77], [6.02, 3.2, 35.54], [3.54, 4.24, 35.88], [1.55, 3.77, 35.59], [4.68, 1.81, 35.55], [4.76, 5.66, 35.5], [1.31, 0.04, 35.26], [3.56, 7.03, 35.1], [5.81, 0.4, 35.0], [1.67, 1.36, 34.01], [1.19, 6.14, 33.91], [4.68, 5.06, 33.47], [4.54, 2.26, 33.5], [4.84, 3.53, 31.15], [1.95, 4.55, 31.54], [5.68, 3.61, 32.8], [1.22, 6.28, 31.43]], "largest_force_eV_per_A": 0.062}, "notes_on_the_results": {"warnings": ["TeO₂'s bare levels, and so the dipole, are those of its partly filled plane, and may be far from a real surface's. So may the line-up, where the crystals hardly bond.", "The joined cell has rearranged, moving an atom of Ba in Ba₂ZnAs₂ by 1.8 Å and an atom of O in TeO₂ by 2.5 Å, and another search could end elsewhere.", "The crystals have begun to react or mix, and the values include that. These atoms have lost at least half of their shortest bonds to their own crystal, and are bonded to the other: 1 Ba of Ba₂ZnAs₂ (from As to O), 2 O of TeO₂ (from Te to Ba) and 1 Te of TeO₂ (from O to As)."]}, "run_times": ["structure search with the learned potential PET-MAD and D3 (224 atoms): 679 s on 16 vCPUs (AMD EPYC).", "r²SCAN+rVV10 potentials and edges of a bulk crystal in our DFT code, 2 runs (10 to 12 atoms): 5 to 11 s each on 16 vCPUs (AMD EPYC).", "HSE06 band edges of a bulk crystal in our DFT code, 2 runs (10 to 12 atoms): 10 to 13 s each on 16 vCPUs (AMD EPYC).", "r²SCAN+rVV10 relaxation of a slab in our DFT code, 7 runs (80 to 224 atoms): 152 to 4,024 s each on 16 vCPUs (AMD EPYC, Intel Xeon).", "r²SCAN+rVV10 single point of a slab in our DFT code, 5 runs (80 to 224 atoms): 60 to 611 s each on 16 vCPUs (AMD EPYC, Intel Xeon)."]}